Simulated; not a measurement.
{"formula": "Y3RhC4", "space_group": "Immm", "property": "Bader charges", "method": {"name": "r²SCAN, with Bader's analysis of the density", "program": "our DFT code", "known_error": "In our tests on over 100 crystals, our DFT code's and VASP's mean charges of an element differed by 0.01 e in the median, and by about 0.3 e at most, in perchlorates, where our DFT code's match a calculation with all the electrons."}, "notes": ["A Bader charge is not an oxidation state: in a salt it's usually smaller, and in an alloy it also counts how the atoms share the space.", "Our own script averages the atoms' charges, and gives any maximum of the density on a bond between two like atoms of a non-metal or metalloid to those atoms.", "Electrons between the atoms, as in an electride, count as an atom's unless the density has a maximum there."], "values": {"mean_charges_e": {"Y": 1.75, "Rh": -0.34, "C": -1.22}, "mean_basin_volumes_Å3": {"Y": 13.8, "Rh": 17.8, "C": 13.1}}, "structure": {"cell": {"a": 3.715, "b": 4.62, "c": 12.998}, "sites": [["Y", "2a", 0, 0, 0], ["Y", "4j", 0.5, 0, 0.3139], ["Rh", "2c", 0.5, 0.5, 0], ["C", "8l", 0, 0.3437, 0.3746]], "relaxed_in": "r²SCAN", "starting_structure": "a guess, made by putting other elements into a known structure and scaling its cell"}, "ground_state": {"method": "r²SCAN", "program": "our DFT code", "energy_above_hull_meV_per_atom": 83, "magnetic_order": "none"}, "run_times": {"this_property": ["Our DFT code, r²SCAN single point with Bader charges (8 atoms, 784 k-points): 21 s on 4 vCPUs (AMD EPYC)."]}}